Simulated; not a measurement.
{"subject": "Diffusion of F as an interstitial along the coincidence interface of tetragonal MoSi2(110) with N-terminated TiN(111)", "series": ["Interstitials diffusing along the coincidence interface of tetragonal MoSi2(110) with N-terminated TiN(111), in which the moving element changes", "Diffusion of F as an interstitial along interfaces of MoSi2 (C11b), in which the liner or cap changes"], "method": "Plane-wave PAW r²SCAN, at a cutoff of 570 eV, with no spin–orbit coupling, zero-point energy, tunnelling or entropy. The periodic cell has 141 sites and one defect, 9.0 Å from its images. Its size is fixed, as are the atoms at its second interface, 14.2 Å away through the MoSi2 and 9.4 Å on the other side. The perfect crystal's cell has 81 sites, and meshes that are about as dense. The perfect crystal's lowest form was also relaxed in r²SCAN in a cell of 432 sites. That changes its lowest energy by -0.17 eV in r²SCAN, -0.16 eV in PBEsol and -0.16 eV in RPBE, and the segregation energies count from there. The perfect crystal's barriers are still the smaller cell's. A learned potential proposed the defect's forms and the hops between them, some of several atoms at once, from 4.5 Å into the MoSi2, where heights are negative, to 1.0 Å beyond the interface. The guest wasn't tried on the sites of the TiN or inside that, where it may lie lower. An optimiser of ours then relaxed on r²SCAN's forces the forms that might be lowest, and the forms and saddles of the lowest routes, aiming at 0.03 eV/Å, on 6 k-points and with a Gaussian smearing of 0.25 eV. Those runs had no spin. For some lesser hop it found only a path that stays under the route's top, and no saddle. Hops in which atoms pass from site to site in a ring round the cell, or that take an antisite about half its width from the rest of the defect, were left out. Each relaxed hop was traced from end to end, in steps that move no atom by more than about 1 Å, so a short one may have no points but its ends and its top. No frequencies were calculated. Each energy is a single point on 35 k-points, with a search for lower electronic states, extrapolated from a smearing of 0.15 eV. There the program solves a few k-points and interpolates to the rest, and the search's trials take a coarser mesh. The other methods are such single points on r²SCAN's deciding structures, on 35 k-points, scaled to their own volume of MoSi2: PBEsol (510 eV, lengths × 0.9978) and RPBE (510 eV, lengths × 1.0101). Lengths, charges and moments are r²SCAN's. A route is a chain of hops that carries F on without end, at least partly along the named direction, and its migration barrier is its highest point over that defect's lowest form. Each migration barrier counts from the lowest state in its own cell, so where the interface binds the mover it can have a higher one than the crystal and still carry more.", "known_errors": "In random cases without a gap, a second search, twice as hard and on another potential, changed the easiest direction's value by 0.03 eV on average (2% of the mean value), and by over 0.1 eV in 4 of 32, and the other direction's by 0.02 eV on average (1% of the mean value), and by over 0.1 eV in 3 of 32. In tests, mostly of metals' grain boundaries, a new search in a cell of about twice the area changed the easiest direction's value by 0.15 eV on average (8% of the mean value), and by over 0.1 eV in 7 of 12, and the other direction's by 0.13 eV on average (6% of the mean value), and by over 0.1 eV in 3 of 11. One ordered boundary or interface at 0 K isn't a real one, which is more disordered and has many routes. In MoSi2 and WSi2 a defect's energy can converge slowly with the cell's size. So a weak binding's sign may differ at a lower coverage. ", "lab_check": "This sort missed its lab check, of activation energies along wires' interfaces. Differences between liners or caps were off by 0.39 eV, or 128% of their measured size. Real liners and caps are often amorphous, and ours are crystals.", "clean_interface": {"method": "r²SCAN", "surface_cells_of_wire_and_partner": [4, 9], "angle_between_their_shortest_lattice_vectors_deg": 0.1, "wire_strain_percent": 0, "partner_principal_strains_percent": [0.9, 0.6], "wire_thickness_A": 14.2, "partner_thickness_A": 9.4, "wire_atoms_in_a_full_layer": 12, "wire_atoms_added_at_the_interface": 6, "wires_outer_layers": [{"atoms": 6, "spacing_from_the_partners_first_layer_A": 0.97}, {"atoms": 12, "spacing_from_the_partners_first_layer_A": 3.25}], "pairs_across_the_interface": {"Mo-N": {"shortest_A": 2.11, "within_2.7_A": {"pairs_per_nm2": 8.5, "mean_A": 2.15}}, "Mo-Ti": {"shortest_A": 2.66, "within_3.77_A": {"pairs_per_nm2": 8.5, "mean_A": 2.81}}, "Si-N": {"shortest_A": 1.81, "within_2.18_A": {"pairs_per_nm2": 16.9, "mean_A": 1.86}}, "Si-Ti": {"shortest_A": 2.41, "within_3.25_A": {"pairs_per_nm2": 14.1, "mean_A": 2.8}}}, "work_of_separation_J_m2": 3.15, "parted_face": "The faces keep the interface's own arrangement or number of atoms, so they aren't both perfect.", "work_of_adhesion_against_a_perfect_face_J_m2": 2.27, "work_of_parting_one_layer_within_the_wire_J_m2": 4.23, "found_by": "learned potentials' searches over translations and the number of the wire's formula units, with the lowest forms relaxed in r²SCAN. The orientation and termination were chosen, and the interface was kept sharp."}, "in_the_perfect_crystal": [{"defect": "F as an interstitial", "searched": {"PET-MAD": {"starts": 26, "forms": 2, "paths": 43}, "r²SCAN": {"forms": 2, "paths": 2}}, "forms": [{"form": "A", "F": {"neighbours_A": {"Si": [1.57]}, "next_atom_beyond_those_A": 1.97, "Voronoi_volume_A3": 10.6, "Bader_charge_e": -0.98}, "over_the_lowest_form_eV": {"r²SCAN": 0.0}}, {"form": "B", "F": {"neighbours_A": {"Si": [1.68]}, "next_atom_beyond_those_A": 2.13, "Voronoi_volume_A3": 10.2, "Bader_charge_e": -0.97}, "over_the_lowest_form_eV": {"r²SCAN": 0.08}}], "main_hops": [{"hop": 1, "between_forms": ["A", "B"], "atoms_that_move_A": [["F", 2.01]], "F_at_the_top": {"neighbours_A": {"Si": [1.67, 1.88], "Mo": [2.1]}, "next_atom_beyond_those_A": 2.51, "Voronoi_volume_A3": 10.1, "Bader_charge_e": -1.04}, "top_over_its_two_ends_eV": {"r²SCAN": [0.47, 0.39]}, "top_over_the_lowest_form_eV": {"r²SCAN": 0.47}}], "lowest_route_in_any_direction": {"hops_in_a_repeat": 2, "repeat_A": 3.2, "highest_hop": 1, "migration_barrier_eV": {"r²SCAN": 0.47, "PBEsol": 0.24, "RPBE": 0.29}}}], "at_the_interface": [{"defect": "F as an interstitial", "searched": {"PET-MAD": {"starts": 184, "forms": 48, "paths": 290}, "r²SCAN": {"forms": 12, "paths": 19, "further_tops_looked_at": 20}}, "forms": [{"form": "A", "F": {"height_A": -0.65, "neighbours_A": {"Si": [1.67]}, "next_atom_beyond_those_A": 2.38, "Voronoi_volume_A3": 14.0, "Bader_charge_e": -0.91, "moment_muB": 0.0}, "over_the_lowest_form_eV": {"r²SCAN": 0.0}}, {"form": "B", "F": {"height_A": -0.68, "neighbours_A": {"Si": [1.69]}, "next_atom_beyond_those_A": 2.28, "Voronoi_volume_A3": 13.2, "Bader_charge_e": -0.9, "moment_muB": -0.0}, "atoms_between_sites": ["F", "Si"], "host_atoms_well_off_their_sites": 1, "over_the_lowest_form_eV": {"r²SCAN": 0.47}}, {"form": "C", "F": {"height_A": -0.31, "neighbours_A": {"Si": [1.73, 1.81]}, "next_atom_beyond_those_A": 2.23, "Voronoi_volume_A3": 11.8, "Bader_charge_e": -0.99}, "over_the_lowest_form_eV": {"r²SCAN": 0.8}}, {"form": "D", "F": {"height_A": -0.52, "neighbours_A": {"Si": [1.78, 1.98, 1.98, 1.99], "N": [2.35, 2.38, 2.38]}, "next_atom_beyond_those_A": 3.0, "Voronoi_volume_A3": 9.5, "Bader_charge_e": -1.04}, "over_the_lowest_form_eV": {"r²SCAN": 2.03}}], "main_hops": [{"hop": 1, "between_forms": ["A", "B"], "atoms_that_move_A": [["F", 2.37], ["Si", 0.87]], "F_at_the_top": {"height_A": -0.49, "neighbours_A": {"Si": [1.7]}, "next_atom_beyond_those_A": 2.25, "Voronoi_volume_A3": 13.1, "Bader_charge_e": -0.92}, "top_over_its_two_ends_eV": {"r²SCAN": [1.15, 0.68]}, "top_over_the_lowest_form_eV": {"r²SCAN": 1.15}}, {"hop": 2, "between_forms": ["D", "C"], "atoms_that_move_A": [["F", 3.01]], "F_at_the_top": {"height_A": -0.35, "neighbours_A": {"Si": [1.7]}, "next_atom_beyond_those_A": 2.07, "Voronoi_volume_A3": 11.1, "Bader_charge_e": -0.97}, "top_over_its_two_ends_eV": {"r²SCAN": [0.5, 1.73]}, "top_over_the_lowest_form_eV": {"r²SCAN": 2.53}}], "lowest_route_along_[-111]": {"hops_in_a_repeat": 7, "repeat_A": {"[-111]": 4.54, "the normal to [-111]": 7.84}, "highest_hop": 2, "migration_barrier_eV": {"r²SCAN": 2.53, "PBEsol": 2.35, "RPBE": 2.32}}, "lowest_route_along_the_normal_to_[-111]": {"hops_in_a_repeat": 7, "repeat_A": {"[-111]": 4.54, "the normal to [-111]": 7.84}, "highest_hop": 2, "migration_barrier_eV": {"r²SCAN": 2.53, "PBEsol": 2.35, "RPBE": 2.32}}}], "result": {"in the perfect crystal": {"migration_barrier_eV": {"r²SCAN": 0.47, "PBEsol": 0.24, "RPBE": 0.29}}, "along [-111]": {"migration_barrier_eV": {"r²SCAN": 2.53, "PBEsol": 2.35, "RPBE": 2.32}}, "along the normal to [-111]": {"migration_barrier_eV": {"r²SCAN": 2.53, "PBEsol": 2.35, "RPBE": 2.32}}, "segregation_energy_eV_negative_if_bound": {"r²SCAN": -5.18, "PBEsol": -5.12, "RPBE": -4.98}, "easiest_top_over_the_lowest_state_in_the_perfect_crystal_eV": {"r²SCAN": -2.65, "PBEsol": -2.77, "RPBE": -2.66}, "easiest_direction_less_the_perfect_crystal_eV": {"r²SCAN": 2.06, "PBEsol": 2.12, "RPBE": 2.02}, "agreement": "The methods agree on the sign. In r²SCAN, PBEsol and RPBE the migration barrier is higher along the interface. They span 0.10 eV, or 5% of the largest.", "with_the_segregation_energy_counted": {"about": "That difference plus the segregation energy is the change in the activation energy of the flux that this defect carries, while it's dilute and in equilibrium with the perfect crystal. A strongly bound one soon fills its sites, and then gains less. Another defect may carry more.", "easiest_direction_less_the_perfect_crystal_eV": {"r²SCAN": -3.12, "PBEsol": -3.01, "RPBE": -2.95}, "agreement": "The methods agree on the sign. In r²SCAN, PBEsol and RPBE that flux has a lower activation energy along the interface. They span 0.17 eV, or 5% of the largest."}, "log10_rates": {"about": "The common logarithm of (kT/h) exp(−E/kT), per second, with that migration barrier as E. The prefactor is assumed, and entropies and correlation are left out, so it may be off by a few powers of ten. It's for a defect that is already there.", "at_100_C": {"easiest direction": {"r²SCAN": -21.3, "PBEsol": -18.8, "RPBE": -18.4, "spread": 2.9}, "perfect crystal": {"r²SCAN": 6.5, "PBEsol": 9.6, "RPBE": 9.0, "spread": 3.1}}, "at_400_C": {"easiest direction": {"r²SCAN": -5.8, "PBEsol": -4.4, "RPBE": -4.2, "spread": 1.6}, "perfect crystal": {"r²SCAN": 9.6, "PBEsol": 11.4, "RPBE": 11.0, "spread": 1.8}}}}, "structures": {"of": "F as an interstitial, at the interface, relaxed in r²SCAN", "cell_A": [[9.0347, 0.0, 0.0], [4.4959, 7.8367, 0.0], [1.022, 0.5919, 23.6454]], "interface_at_z_A": 11.82, "symbols": "Mo Si Si Mo Si Si Mo Si Si Mo Si Si Ti Ti Ti Ti Ti Ti Ti Ti Ti N N N N N N N N N Mo Si Si Mo Si Si Mo Si Si Mo Si Si Mo Si Si Mo Si Si Mo Si Si Mo Si Si Mo Si Si Mo Si Si Mo Si Si Mo Si Si Mo Si Si Mo Si Si Mo Si Si Mo Si Si Mo Si Si Mo Si Si Mo Si Si Mo Si Si N N N N N N N N N Ti Ti Ti Ti Ti Ti Ti Ti Ti N N N N N N N N N Ti Ti Ti Ti Ti Ti Ti Ti Ti N N N N N N N N N Mo Mo Si Si Si Si F", "lowest_form_A": [[4.51, 1.83, 22.25], [6.8, 3.04, 22.03], [4.54, 4.38, 22.4], [9.05, 1.76, 21.85], [11.23, 3.02, 22.0], [9.05, 4.55, 21.96], [6.72, 5.64, 22.26], [8.98, 6.95, 22.47], [6.93, 8.21, 21.96], [11.35, 5.63, 22.25], [13.53, 7.01, 22.03], [11.17, 8.22, 22.04], [7.48, 6.09, 19.26], [4.51, 0.9, 19.25], [5.97, 3.5, 19.18], [10.53, 6.09, 19.25], [7.52, 0.87, 19.2], [9.01, 3.48, 19.15], [4.49, 6.07, 19.18], [1.48, 0.88, 19.15], [2.99, 3.49, 19.2], [9.01, 5.1, 20.23], [10.59, 7.89, 20.31], [7.52, 2.63, 20.37], [12.02, 5.24, 20.22], [13.54, 7.84, 20.37], [10.52, 2.62, 20.31], [6.03, 5.24, 20.21], [7.39, 7.9, 20.23], [4.51, 2.61, 20.22], [9.14, 7.04, 0.82], [6.91, 0.52, 0.71], [4.62, 1.8, 0.77], [4.6, 7.04, 0.74], [2.36, 0.53, 0.77], [9.1, 1.78, 0.66], [6.88, 3.1, 0.74], [9.15, 4.4, 0.77], [6.84, 5.71, 0.86], [2.34, 3.1, 0.82], [4.64, 4.43, 0.82], [11.38, 5.73, 0.77], [10.26, 5.07, 3.04], [12.53, 6.39, 3.01], [10.25, 7.68, 3.04], [5.74, 5.06, 3.04], [8.02, 6.38, 3.04], [5.71, 7.68, 3.02], [8.01, 1.15, 3.02], [10.27, 2.45, 3.03], [7.99, 3.74, 3.02], [3.5, 1.14, 3.04], [5.77, 2.46, 3.01], [3.46, 3.74, 3.03], [2.36, 3.1, 5.29], [4.62, 4.41, 5.3], [11.38, 5.7, 5.29], [6.88, 3.09, 5.3], [9.14, 4.41, 5.29], [6.86, 5.7, 5.29], [4.6, 7.02, 5.3], [2.38, 0.49, 5.28], [9.13, 1.78, 5.3], [9.13, 7.02, 5.28], [6.91, 0.5, 5.28], [4.61, 1.79, 5.29], [3.48, 1.14, 7.53], [5.77, 2.44, 7.58], [3.47, 3.73, 7.56], [8.02, 1.14, 7.62], [10.27, 2.44, 7.59], [8.0, 3.74, 7.6], [5.75, 5.04, 7.53], [8.0, 6.36, 7.51], [5.74, 7.66, 7.58], [10.26, 5.04, 7.54], [12.53, 6.35, 7.56], [10.25, 7.68, 7.51], [9.15, 7.03, 9.65], [6.93, 0.23, 9.8], [4.56, 1.77, 9.74], [4.67, 6.9, 9.78], [2.46, 0.37, 9.85], [9.2, 1.79, 9.92], [6.84, 3.14, 9.85], [9.12, 4.53, 9.85], [6.9, 5.68, 9.75], [2.38, 3.12, 9.82], [4.63, 4.38, 9.74], [11.38, 5.66, 9.81], [4.55, 2.84, 12.96], [5.87, 5.2, 13.02], [7.62, 7.81, 13.06], [7.36, 2.77, 13.12], [9.03, 5.37, 13.06], [10.37, 7.76, 13.22], [10.76, 2.74, 13.1], [12.22, 5.17, 12.96], [13.52, 7.67, 13.12], [3.04, 1.69, 14.3], [4.51, 4.38, 14.48], [6.09, 7.02, 14.28], [6.0, 1.66, 14.24], [7.6, 4.45, 14.31], [8.97, 6.96, 14.52], [9.01, 1.76, 14.12], [10.48, 4.43, 14.29], [11.93, 7.02, 14.25], [4.51, 0.91, 15.54], [6.01, 3.5, 15.52], [7.48, 6.1, 15.58], [7.52, 0.89, 15.44], [9.02, 3.49, 15.47], [10.54, 6.1, 15.55], [1.49, 0.89, 15.46], [3.0, 3.5, 15.52], [4.49, 6.11, 15.52], [7.52, 7.84, 16.76], [4.5, 2.62, 16.75], [6.03, 5.26, 16.73], [10.49, 7.84, 16.75], [7.5, 2.61, 16.68], [9.02, 5.25, 16.76], [13.5, 7.84, 16.68], [10.54, 2.63, 16.66], [12.02, 5.24, 16.75], [9.01, 6.98, 18.0], [6.03, 1.75, 17.95], [7.52, 4.34, 17.93], [12.03, 7.0, 17.95], [9.01, 1.74, 17.93], [10.52, 4.35, 17.94], [5.98, 6.99, 17.93], [2.99, 1.76, 17.94], [4.5, 4.36, 17.97], [9.06, 3.38, 12.01], [1.39, 0.94, 12.0], [4.52, 6.16, 12.14], [9.09, 7.03, 12.11], [3.07, 3.53, 12.14], [6.06, 3.6, 12.19], [6.92, 1.17, 11.17]], "top_of_the_easiest_route_A": [[4.51, 1.83, 22.25], [6.8, 3.04, 22.03], [4.54, 4.38, 22.4], [9.05, 1.76, 21.85], [11.23, 3.02, 22.0], [9.05, 4.55, 21.96], [6.72, 5.64, 22.26], [8.98, 6.95, 22.47], [6.93, 8.21, 21.96], [11.35, 5.63, 22.25], [13.53, 7.01, 22.03], [11.17, 8.22, 22.04], [7.48, 6.09, 19.26], [4.51, 0.9, 19.25], [5.97, 3.5, 19.18], [10.53, 6.09, 19.25], [7.52, 0.87, 19.2], [9.01, 3.48, 19.15], [4.49, 6.07, 19.18], [1.48, 0.88, 19.15], [2.99, 3.49, 19.2], [9.01, 5.1, 20.23], [10.59, 7.89, 20.31], [7.52, 2.63, 20.37], [12.02, 5.24, 20.22], [13.54, 7.84, 20.37], [10.52, 2.62, 20.31], [6.03, 5.24, 20.21], [7.39, 7.9, 20.23], [4.51, 2.61, 20.22], [9.16, 7.04, 0.8], [6.93, 0.52, 0.69], [4.64, 1.8, 0.76], [4.61, 7.04, 0.72], [2.37, 0.53, 0.76], [9.12, 1.78, 0.64], [6.89, 3.1, 0.72], [9.16, 4.39, 0.76], [6.86, 5.7, 0.85], [2.35, 3.1, 0.8], [4.65, 4.43, 0.81], [11.39, 5.73, 0.76], [10.28, 5.07, 3.01], [12.56, 6.38, 2.99], [10.28, 7.68, 3.02], [5.76, 5.06, 3.01], [8.05, 6.38, 3.02], [5.74, 7.67, 3.0], [8.04, 1.15, 2.99], [10.29, 2.45, 3.01], [8.02, 3.74, 2.99], [3.52, 1.14, 3.01], [5.8, 2.45, 2.99], [3.48, 3.74, 3.01], [2.39, 3.09, 5.25], [4.66, 4.4, 5.26], [11.42, 5.7, 5.26], [6.92, 3.09, 5.24], [9.19, 4.4, 5.26], [6.9, 5.7, 5.25], [4.64, 7.01, 5.25], [2.41, 0.49, 5.26], [9.17, 1.78, 5.27], [9.17, 7.02, 5.25], [6.95, 0.5, 5.26], [4.65, 1.78, 5.25], [3.53, 1.14, 7.5], [5.81, 2.43, 7.49], [3.48, 3.71, 7.49], [8.09, 1.12, 7.52], [10.31, 2.43, 7.59], [8.07, 3.74, 7.51], [5.79, 5.06, 7.46], [8.06, 6.36, 7.48], [5.78, 7.66, 7.55], [10.32, 5.04, 7.49], [12.58, 6.36, 7.54], [10.32, 7.66, 7.5], [9.19, 7.02, 9.64], [6.92, 0.5, 9.79], [4.68, 1.74, 9.69], [4.67, 6.94, 9.79], [2.51, 0.4, 9.83], [9.07, 1.73, 9.98], [6.97, 3.16, 9.62], [9.2, 4.51, 9.75], [6.93, 5.7, 9.7], [2.42, 3.08, 9.82], [4.61, 4.39, 9.56], [11.41, 5.71, 9.8], [4.32, 2.64, 13.3], [5.95, 5.28, 13.08], [7.59, 7.8, 13.07], [7.34, 2.78, 13.08], [9.04, 5.39, 13.1], [10.36, 7.8, 13.18], [10.68, 2.7, 13.15], [12.25, 5.11, 12.97], [13.5, 7.68, 13.13], [2.99, 1.68, 14.4], [4.5, 4.34, 14.47], [6.06, 7.01, 14.31], [5.91, 1.73, 14.12], [7.58, 4.44, 14.4], [8.94, 6.97, 14.51], [8.98, 1.77, 14.1], [10.45, 4.44, 14.27], [11.92, 7.04, 14.28], [4.5, 0.91, 15.56], [6.0, 3.49, 15.53], [7.46, 6.11, 15.61], [7.48, 0.9, 15.42], [9.02, 3.48, 15.48], [10.52, 6.1, 15.54], [1.43, 0.88, 15.51], [2.97, 3.51, 15.57], [4.47, 6.1, 15.53], [7.49, 7.82, 16.79], [4.5, 2.62, 16.77], [6.0, 5.26, 16.74], [10.48, 7.85, 16.76], [7.48, 2.6, 16.68], [9.02, 5.25, 16.76], [13.51, 7.84, 16.7], [10.49, 2.64, 16.69], [12.0, 5.24, 16.76], [9.0, 6.98, 18.01], [6.03, 1.75, 17.96], [7.51, 4.34, 17.93], [12.01, 6.99, 17.95], [8.99, 1.74, 17.94], [10.51, 4.35, 17.95], [5.97, 6.99, 17.95], [2.98, 1.75, 17.95], [4.49, 4.36, 17.97], [9.1, 3.39, 11.95], [1.42, 0.9, 12.02], [4.49, 6.17, 12.16], [9.1, 7.05, 12.09], [3.08, 3.41, 12.22], [6.68, 4.08, 11.99], [5.1, 3.73, 11.47]]}, "run_times": ["search for forms and paths on the learned potential PET-MAD, 2 runs (142 atoms): 68 to 4,133 s each on 16 vCPUs (AMD EPYC).", "r²SCAN relaxations of forms, paths and saddles in the DFT code, 26 runs (142 atoms): 13 to 151 s each on one H100.", "force constants on the learned potential PET-MAD, from which DFT's optimiser starts, 20 runs (142 atoms): 33 to 152 s each on 8 vCPUs (AMD EPYC, Intel Xeon).", "search for forms and paths on the learned potential PET-MAD, 29 runs (82 to 142 atoms): 2 to 1,440 s each on 8 vCPUs (AMD EPYC, Intel Xeon).", "r²SCAN single point, with a search for lower electronic states, in the DFT code, 9 runs (141 to 433 atoms): 46 to 85 s each on one H100.", "PBEsol stresses of the perfect crystal, for its lattice, in the DFT code (3 atoms): 20 s on 16 vCPUs (AMD EPYC).", "PBEsol single point, with a search for lower electronic states, in the DFT code, 4 runs (142 to 433 atoms): 26 to 42 s each on one H100.", "RPBE stresses of the perfect crystal, for its lattice, in the DFT code (3 atoms): 19 s on 16 vCPUs (AMD EPYC).", "RPBE single point, with a search for lower electronic states, in the DFT code, 4 runs (142 to 433 atoms): 26 to 42 s each on one H100.", "PBEsol single point, with a search for lower electronic states, in the DFT code (141 atoms): 401 s on 16 vCPUs (AMD EPYC 9755).", "RPBE single point, with a search for lower electronic states, in the DFT code (141 atoms): 456 s on 16 vCPUs (AMD EPYC 9755).", "r²SCAN relaxations of forms, paths and saddles in the DFT code, 4 runs (82 atoms): 251 to 502 s each on 8 vCPUs (AMD EPYC 9755, Intel Xeon).", "r²SCAN single point, with a search for lower electronic states, in the DFT code, 5 runs (81 to 82 atoms): 350 to 1,269 s each on 8 vCPUs (AMD EPYC, AMD EPYC 9755, Intel Xeon, Intel Xeon 6975P-C).", "PBEsol single point, with a search for lower electronic states, in the DFT code, 4 runs (81 to 82 atoms): 134 to 253 s each on 8 vCPUs (AMD EPYC, AMD EPYC 9755).", "RPBE single point, with a search for lower electronic states, in the DFT code, 4 runs (81 to 82 atoms): 151 to 227 s each on 8 vCPUs (AMD EPYC, AMD EPYC 9755).", "r²SCAN relaxation (82 atoms): 84 s on 8 vCPUs (AMD EPYC).", "rev-vdW-DF2 stresses of the perfect crystal, for its lattice, in the DFT code (3 atoms): 36 s on 16 vCPUs (Intel Xeon).", "rev-vdW-DF2 single point, with a search for lower electronic states, in the DFT code, 2 runs (81 to 82 atoms): 183 to 249 s each on 8 vCPUs (AMD EPYC, Intel Xeon).", "r²SCAN relaxation (433 atoms): 38 s on one H100.", "rev-vdW-DF2 single point, with a search for lower electronic states, in the DFT code, 2 runs (432 to 433 atoms): 29 to 45 s each on one H100."]}